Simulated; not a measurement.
{"formula": "LaAgIn6", "space_group": "P4/mmm", "property": "Bader charges", "method": {"name": "r²SCAN, with Bader's analysis of the density", "program": "our DFT code", "known_error": "In our tests on over 100 crystals, our DFT code's and VASP's mean charges of an element differed by 0.01 e in the median, and by about 0.3 e at most, in perchlorates, where our DFT code's match a calculation with all the electrons."}, "notes": ["Sites are numbered by element in the order of the structure's list, and are given only where an element's atoms differ by 0.05 e or more.", "A Bader charge is not an oxidation state: in a salt it's usually smaller, and in an alloy it also counts how the atoms share the space.", "Our own script averages the atoms' charges, and gives any maximum of the density on a bond between two like atoms of a non-metal or metalloid to those atoms.", "Electrons between the atoms, as in an electride, count as an atom's unless the density has a maximum there."], "values": {"mean_charges_e": {"La": 1.46, "Ag": -0.53, "In": -0.16}, "charges_of_unlike_sites_e": {"In1": -0.44, "In2": -0.01}, "mean_basin_volumes_Å3": {"La": 28.1, "Ag": 22.2, "In": 26.8}}, "structure": {"cell": {"a": 4.947, "c": 8.615}, "sites": [["La", "1a", 0, 0, 0], ["Ag", "1b", 0, 0, 0.5], ["In", "2h", 0.5, 0.5, 0.1558], ["In", "4i", 0, 0.5, 0.3279]], "relaxed_in": "r²SCAN", "starting_structure": "a guess, made by putting other elements into a known structure and scaling its cell"}, "ground_state": {"method": "r²SCAN", "program": "our DFT code", "energy_above_hull_meV_per_atom": 43, "magnetic_order": "none"}, "run_times": {"this_property": ["Our DFT code, r²SCAN single point with Bader charges (8 atoms, 392 k-points): 21 s on 4 vCPUs (AMD EPYC)."]}}